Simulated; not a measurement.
{"series": "Thermal ALD from Rh(CH2CHCHCH2)Cp and NH3", "what_changes": "the film or its face", "about": "These values are gathered from the members' own records, and the series may have further members that aren't given here. A pair of members is compared in the methods that have both. The methods disagree on it if two put it in opposite orders, each by more than any stated margin, and it's otherwise too close to tell if one is within that margin. Signs are counted likewise. A percentage is null where the mean size is within the margin. Agreement between methods doesn't show that they're right.", "quantities": [{"quantity": "the lowest temperature at which the film grows, limited or not, in K", "methods_and_checks": ["Our own mean-field simulations of thermal ALD on one face of the film, every 25 °C from 50 to 650 °C, with rate constants from plane-wave DFT: rev-vdW-DF2's structures and vibrations, and each functional's single points. Doses are 10 Pa of the precursor for 2 s and 100 Pa of each co-reactant for 10 s. optB88-vdW is close kin to rev-vdW-DF2, and RPBE has no dispersion, which can give a molecule a false barrier to landing. The model has only the film's own surface and buries free carbon only where a quantity says so, so it can miss the decomposition that ends a real window. It assumes that by-products never return, so that an uphill cycle can run, that a dose of Si or B limits itself, and that just one layer of a compound film can react in a cycle, and mixes freely. It also assumes that H and a co-reactant's own species don't crowd the precursor's, though in DFT's layers they do. Many windows rest on that, so a note gives rev-vdW-DF2's value with shared crowding where it differs. Each cycle has its own list of steps, whose choice can change a carbon-bearing precursor's growth hundreds of times, and decide whether there is any. A full layer can jam, since a step's products need their whole size in it, which can give a false lack of growth. Growth can be very sensitive to those sizes: making one residue 7% smaller cut one cycle's a hundredfold, and giving fragments that differ only in H their own sizes, in place of one, moved some onsets by over 200 K, in several functionals alike. Growth counts as the film's where it's near its composition, the precursor doesn't go on depositing with its residues, and no one foreign solid stays favoured, with over one atom a nm² of its foreign elements on the face, through all the doses (in unlimited growth, the precursor's) of the last cycle, or of most of the last ones where they swing. One usually is after some dose, so a real film may be impure. Growth doesn't count as self-limited where a longer dose of the precursor, or of a co-reactant with Al or Zn, was found to raise the deposit steeply, to several layers. All four functionals put every checked deposition from a halide, a carbonyl or RuO4 too far uphill, by about half of its enthalpy's mean size, so a lack of growth, or etching, may be false even where they agree. This model missed our pass mark against published processes (70% of each outcome right, and temperatures within 50 K, better than guessing their median and 75% in order). So did an earlier version, whose cases guided its changes. It ran at its own doses, on flat faces, and is fitted to no case, but wasn't built blind to any. Growth counted, self-limited or not, at any temperature that the paper tried, unless one foreign solid stayed favoured. The figures are rev-vdW-DF2's. Its new cases are too few for a pass. Of 6 processes that grew the metal, it grew it in 3, but all of those are just old cases with one more dose. In 6 that grew an oxide or a nitride, it grew no metal, but nothing else either. For 7 precursors, its temperatures of decomposition were a mean 219 K from the published ones (42% of the absolute temperature; +162 K with its sign), or 120 K (23%; +40 K) if their carbon can become graphite, against 85 K for guessing their median. Many of the published ones are only upper bounds, and one is disputed. On the old cases, which are no test of the changes, it grew the metal in 19 of the 24 that did (RPBE in 4, and rev-vdW-DF2 in 2 if every adsorbate crowds every other), and wrongly in 3 of the 11 that didn't. It was off by 78 K (16%; +58 K) in 18 lowest reported temperatures of growth, against 47 K for guessing, and by 267 K (50%; +255 K) in 8 of decomposition, or 126 K (24%; +37 K) with graphite, against 86 K. Temperatures outside 50 to 650 °C count as those ends, and without graphite 9 of the 15 precursors didn't decompose below 650 °C. Most of the processes that grew the metal burn the ligands of Ru, Rh or Ir, and none confirms the model's growth from a chloride, or of a silicide or an aluminide. The model also missed our pass mark on published processes for Co, Cu, Ni, Pt, W and four nitrides, with no silicide or aluminide among them. They were listed beforehand, but the model was then changed after runs on closely related cycles, and a few weren't calculated. In rev-vdW-DF2 it grew the metal in 13 of 15 that did (7 if every adsorbate crowds every other, and 4 in RPBE), though two of those were only a Cu precursor's own decomposition. The count stayed at 13 until more of nitrogen's steps were added, which made it 14, but that came after these results had been seen, so the gain is no test. It grew the metal in just 2 of 12 more that had been set aside as poorer tests. It grew a conducting nitride in 2 of 10 that did, and only from 450 °C. Of 28 that gave an oxide, another nitride or nothing, it wrongly grew the conductor in 11 (4 with that crowding), and nothing in 14. With O₂ or O₃ as the only co-reactant, all 12 processes of Co, Cu, Ni and W really gave oxides, but it gave the metal in 7. It was off by a mean 122 K (23% of the absolute temperature; +89 K with its sign) in 11 lowest reported temperatures of growth, most of all on the nitrides, against 79 K for guessing their median. In 11 temperatures of decomposition, many only bounds and none on Cu or Ni, it was off by 264 K (51%; +264 K), or 135 K (26%; +84 K) with graphite, against 66 K. Those figures count as 650 °C the 2 that didn't grow below that, and the 7 that didn't decompose (1 with graphite)."], "members": [{"member": "Rh(100)", "note": "With shared crowding, none. The cycles already deposit from 698 K in rev-vdW-DF2 (solid C), 723 K in r²SCAN+rVV10 (solid C) and 723 K in optB88-vdW (solid C), and only the favouring of that solid keeps this from counting. How much of it would form wasn't calculated. As the precursor lands, a ligand already lets go of much of its hold on the metal, so its binding includes that, and its first barriers aren't those of the whole molecule. Whether a search finds such a form is partly chance, and can make similar precursors' binding differ by over 2 eV. The precursor's carbon has no sink in the model's main runs, so any that stays shuts the face, and limits the growth by assumption. A lack of deposition by the precursor alone, or a window's upper end, is therefore no sign that it's stable. In the other limit, if its carbon can also become graphite with no barrier, which may be too easy, the precursor alone first goes on depositing at 275 °C in rev-vdW-DF2. Only bare C atoms and chains become graphite, so any other fragments can jam the face, and delay that by over 100 K. Near or below the simulated amounts of C* and N*, DFT's layers rebuild the face or react, so their saturation is unsure, and a real face may go on reacting.", "rev-vdW-DF2": 773.0, "r²SCAN+rVV10": 773.0, "optB88-vdW": 798.0, "RPBE": 848.0}, {"member": "Rh(111)", "note": "None up to 923 K in RPBE. With shared crowding, none. The cycles already deposit from 648 K in optB88-vdW (solid C), and only the favouring of that solid keeps this from counting. How much of it would form wasn't calculated. At 400 °C rev-vdW-DF2 favours solid C after Rh(CH2CHCHCH2)Cp, by 1.01 eV an atom. The model keeps such atoms on top, for another dose to remove, so a real film may be less pure, or that solid. As the precursor lands, a ligand already lets go of much of its hold on the metal, so its binding includes that, and its first barriers aren't those of the whole molecule. Whether a search finds such a form is partly chance, and can make similar precursors' binding differ by over 2 eV. The precursor's carbon has no sink in the model's main runs, so any that stays shuts the face, and limits the growth by assumption. A lack of deposition by the precursor alone, or a window's upper end, is therefore no sign that it's stable. In the other limit, if its carbon can also become graphite with no barrier, which may be too easy, the precursor alone first goes on depositing at 450 °C in rev-vdW-DF2. Only bare C atoms and chains become graphite, so any other fragments can jam the face, and delay that by over 100 K.", "rev-vdW-DF2": 673.0, "r²SCAN+rVV10": 698.0, "optB88-vdW": 673.0}, {"member": "Rh(211)", "note": "With shared crowding, none. The cycles already deposit from 648 K in r²SCAN+rVV10 (solid C), 623 K in optB88-vdW (solid C) and 573 K in RPBE (solid C), and only the favouring of that solid keeps this from counting. How much of it would form wasn't calculated. At 375 °C rev-vdW-DF2 favours solid C after Rh(CH2CHCHCH2)Cp, by 1.08 eV an atom. The model keeps such atoms on top, for another dose to remove, so a real film may be less pure, or that solid. In the model all sites are alike, and each fragment and top has the best place that was found, so on this face every site can act as the step's edge, and the terraces have no paths of their own. As the precursor lands, a ligand already lets go of much of its hold on the metal, so its binding includes that, and its first barriers aren't those of the whole molecule. Whether a search finds such a form is partly chance, and can make similar precursors' binding differ by over 2 eV. The precursor's carbon has no sink in the model's main runs, so any that stays shuts the face, and limits the growth by assumption. A lack of deposition by the precursor alone, or a window's upper end, is therefore no sign that it's stable. In the other limit, if its carbon can also become graphite with no barrier, which may be too easy, the precursor alone first goes on depositing at 325 °C in rev-vdW-DF2. Only bare C atoms and chains become graphite, so any other fragments can jam the face, and delay that by over 100 K. At 350 °C in optB88-vdW; 325 °C in RPBE the cycles don't settle, but swing, and their mean is given. Such swings need the model's uniform layer, and may not be real.", "rev-vdW-DF2": 623.0, "r²SCAN+rVV10": 673.0, "optB88-vdW": 648.0, "RPBE": 598.0}], "agreement": {"margin": 25.0, "all methods but RPBE": {"on_each_member's_sign": {"agree": 3, "disagree": 0}, "on_each_pair's_order": {"agree": 2, "disagree": 0, "too_close_to_tell": 1}}, "all methods": {"on_each_member's_sign": {"agree": 3, "disagree": 0}, "on_each_pair's_order": {"agree": 2, "disagree": 0, "too_close_to_tell": 1}}, "r²SCAN+rVV10 against rev-vdW-DF2": {"on_each_member's_sign": {"agree": 3, "disagree": 0}, "on_each_pair's_order": {"agree": 2, "disagree": 0, "too_close_to_tell": 1}, "mean_difference": 25.0, "mean_absolute_difference_as_percent_of_the_mean_size": 3.6, "mean_absolute_difference_in_changes_between_members_as_percent_of_their_mean_size": 33.3}, "optB88-vdW against rev-vdW-DF2": {"on_each_member's_sign": {"agree": 3, "disagree": 0}, "on_each_pair's_order": {"agree": 2, "disagree": 0, "too_close_to_tell": 1}, "mean_difference": 16.7, "mean_absolute_difference_as_percent_of_the_mean_size": 2.4, "mean_absolute_difference_in_changes_between_members_as_percent_of_their_mean_size": 16.7}, "RPBE against rev-vdW-DF2": {"on_each_member's_sign": {"agree": 2, "disagree": 0}, "on_each_pair's_order": {"agree": 1, "disagree": 0}, "mean_difference": 25.0, "mean_absolute_difference_as_percent_of_the_mean_size": 7.2, "mean_absolute_difference_in_changes_between_members_as_percent_of_their_mean_size": 66.7}}}, {"quantity": "the lowest temperature at which one dose of the precursor by itself leaves a C atom a nm² in broken ligands, in K", "methods_and_checks": ["Our own mean-field simulations of thermal ALD on one face of the film, every 25 °C from 50 to 650 °C, with rate constants from plane-wave DFT: rev-vdW-DF2's structures and vibrations, and each functional's single points. Doses are 10 Pa of the precursor for 2 s and 100 Pa of each co-reactant for 10 s. optB88-vdW is close kin to rev-vdW-DF2, and RPBE has no dispersion, which can give a molecule a false barrier to landing. The model has only the film's own surface and buries free carbon only where a quantity says so, so it can miss the decomposition that ends a real window. It assumes that by-products never return, so that an uphill cycle can run, that a dose of Si or B limits itself, and that just one layer of a compound film can react in a cycle, and mixes freely. It also assumes that H and a co-reactant's own species don't crowd the precursor's, though in DFT's layers they do. Many windows rest on that, so a note gives rev-vdW-DF2's value with shared crowding where it differs. Each cycle has its own list of steps, whose choice can change a carbon-bearing precursor's growth hundreds of times, and decide whether there is any. A full layer can jam, since a step's products need their whole size in it, which can give a false lack of growth. Growth can be very sensitive to those sizes: making one residue 7% smaller cut one cycle's a hundredfold, and giving fragments that differ only in H their own sizes, in place of one, moved some onsets by over 200 K, in several functionals alike. Growth counts as the film's where it's near its composition, the precursor doesn't go on depositing with its residues, and no one foreign solid stays favoured, with over one atom a nm² of its foreign elements on the face, through all the doses (in unlimited growth, the precursor's) of the last cycle, or of most of the last ones where they swing. One usually is after some dose, so a real film may be impure. Growth doesn't count as self-limited where a longer dose of the precursor, or of a co-reactant with Al or Zn, was found to raise the deposit steeply, to several layers. All four functionals put every checked deposition from a halide, a carbonyl or RuO4 too far uphill, by about half of its enthalpy's mean size, so a lack of growth, or etching, may be false even where they agree. This model missed our pass mark against published processes (70% of each outcome right, and temperatures within 50 K, better than guessing their median and 75% in order). So did an earlier version, whose cases guided its changes. It ran at its own doses, on flat faces, and is fitted to no case, but wasn't built blind to any. Growth counted, self-limited or not, at any temperature that the paper tried, unless one foreign solid stayed favoured. The figures are rev-vdW-DF2's. Its new cases are too few for a pass. Of 6 processes that grew the metal, it grew it in 3, but all of those are just old cases with one more dose. In 6 that grew an oxide or a nitride, it grew no metal, but nothing else either. For 7 precursors, its temperatures of decomposition were a mean 219 K from the published ones (42% of the absolute temperature; +162 K with its sign), or 120 K (23%; +40 K) if their carbon can become graphite, against 85 K for guessing their median. Many of the published ones are only upper bounds, and one is disputed. On the old cases, which are no test of the changes, it grew the metal in 19 of the 24 that did (RPBE in 4, and rev-vdW-DF2 in 2 if every adsorbate crowds every other), and wrongly in 3 of the 11 that didn't. It was off by 78 K (16%; +58 K) in 18 lowest reported temperatures of growth, against 47 K for guessing, and by 267 K (50%; +255 K) in 8 of decomposition, or 126 K (24%; +37 K) with graphite, against 86 K. Temperatures outside 50 to 650 °C count as those ends, and without graphite 9 of the 15 precursors didn't decompose below 650 °C. Most of the processes that grew the metal burn the ligands of Ru, Rh or Ir, and none confirms the model's growth from a chloride, or of a silicide or an aluminide. The model also missed our pass mark on published processes for Co, Cu, Ni, Pt, W and four nitrides, with no silicide or aluminide among them. They were listed beforehand, but the model was then changed after runs on closely related cycles, and a few weren't calculated. In rev-vdW-DF2 it grew the metal in 13 of 15 that did (7 if every adsorbate crowds every other, and 4 in RPBE), though two of those were only a Cu precursor's own decomposition. The count stayed at 13 until more of nitrogen's steps were added, which made it 14, but that came after these results had been seen, so the gain is no test. It grew the metal in just 2 of 12 more that had been set aside as poorer tests. It grew a conducting nitride in 2 of 10 that did, and only from 450 °C. Of 28 that gave an oxide, another nitride or nothing, it wrongly grew the conductor in 11 (4 with that crowding), and nothing in 14. With O₂ or O₃ as the only co-reactant, all 12 processes of Co, Cu, Ni and W really gave oxides, but it gave the metal in 7. It was off by a mean 122 K (23% of the absolute temperature; +89 K with its sign) in 11 lowest reported temperatures of growth, most of all on the nitrides, against 79 K for guessing their median. In 11 temperatures of decomposition, many only bounds and none on Cu or Ni, it was off by 264 K (51%; +264 K), or 135 K (26%; +84 K) with graphite, against 66 K. Those figures count as 650 °C the 2 that didn't grow below that, and the 7 that didn't decompose (1 with graphite)."], "members": [{"member": "Rh(100)", "note": "Perhaps lower in rev-vdW-DF2, r²SCAN+rVV10, optB88-vdW and RPBE. As the precursor lands, a ligand already lets go of much of its hold on the metal, so its binding includes that, and its first barriers aren't those of the whole molecule. Whether a search finds such a form is partly chance, and can make similar precursors' binding differ by over 2 eV. The precursor's carbon has no sink in the model's main runs, so any that stays shuts the face, and limits the growth by assumption. A lack of deposition by the precursor alone, or a window's upper end, is therefore no sign that it's stable. In the other limit, if its carbon can also become graphite with no barrier, which may be too easy, the precursor alone first goes on depositing at 275 °C in rev-vdW-DF2. Only bare C atoms and chains become graphite, so any other fragments can jam the face, and delay that by over 100 K. Near or below the simulated amounts of C*, DFT's layers rebuild the face or react, so their saturation is unsure, and a real face may go on reacting.", "rev-vdW-DF2": 323.0, "r²SCAN+rVV10": 323.0, "optB88-vdW": 323.0, "RPBE": 323.0}, {"member": "Rh(111)", "note": "Perhaps lower in rev-vdW-DF2, r²SCAN+rVV10, optB88-vdW and RPBE. As the precursor lands, a ligand already lets go of much of its hold on the metal, so its binding includes that, and its first barriers aren't those of the whole molecule. Whether a search finds such a form is partly chance, and can make similar precursors' binding differ by over 2 eV. The precursor's carbon has no sink in the model's main runs, so any that stays shuts the face, and limits the growth by assumption. A lack of deposition by the precursor alone, or a window's upper end, is therefore no sign that it's stable. In the other limit, if its carbon can also become graphite with no barrier, which may be too easy, the precursor alone first goes on depositing at 450 °C in rev-vdW-DF2. Only bare C atoms and chains become graphite, so any other fragments can jam the face, and delay that by over 100 K.", "rev-vdW-DF2": 323.0, "r²SCAN+rVV10": 323.0, "optB88-vdW": 323.0, "RPBE": 323.0}, {"member": "Rh(211)", "note": "Perhaps lower in rev-vdW-DF2, r²SCAN+rVV10 and optB88-vdW. In the model all sites are alike, and each fragment and top has the best place that was found, so on this face every site can act as the step's edge, and the terraces have no paths of their own. As the precursor lands, a ligand already lets go of much of its hold on the metal, so its binding includes that, and its first barriers aren't those of the whole molecule. Whether a search finds such a form is partly chance, and can make similar precursors' binding differ by over 2 eV. The precursor's carbon has no sink in the model's main runs, so any that stays shuts the face, and limits the growth by assumption. A lack of deposition by the precursor alone, or a window's upper end, is therefore no sign that it's stable. In the other limit, if its carbon can also become graphite with no barrier, which may be too easy, the precursor alone first goes on depositing at 325 °C in rev-vdW-DF2. Only bare C atoms and chains become graphite, so any other fragments can jam the face, and delay that by over 100 K.", "rev-vdW-DF2": 323.0, "r²SCAN+rVV10": 323.0, "optB88-vdW": 323.0, "RPBE": 348.0}], "agreement": {"margin": 25.0, "all methods but RPBE": {"on_each_member's_sign": {"agree": 3, "disagree": 0}, "on_each_pair's_order": {"agree": 0, "disagree": 0, "too_close_to_tell": 3}}, "all methods": {"on_each_member's_sign": {"agree": 3, "disagree": 0}, "on_each_pair's_order": {"agree": 0, "disagree": 0, "too_close_to_tell": 3}}, "r²SCAN+rVV10 against rev-vdW-DF2": {"on_each_member's_sign": {"agree": 3, "disagree": 0}, "on_each_pair's_order": {"agree": 0, "disagree": 0, "too_close_to_tell": 3}, "mean_difference": 0.0, "mean_absolute_difference_as_percent_of_the_mean_size": 0.0, "mean_absolute_difference_in_changes_between_members_as_percent_of_their_mean_size": null}, "optB88-vdW against rev-vdW-DF2": {"on_each_member's_sign": {"agree": 3, "disagree": 0}, "on_each_pair's_order": {"agree": 0, "disagree": 0, "too_close_to_tell": 3}, "mean_difference": 0.0, "mean_absolute_difference_as_percent_of_the_mean_size": 0.0, "mean_absolute_difference_in_changes_between_members_as_percent_of_their_mean_size": null}, "RPBE against rev-vdW-DF2": {"on_each_member's_sign": {"agree": 3, "disagree": 0}, "on_each_pair's_order": {"agree": 0, "disagree": 0, "too_close_to_tell": 3}, "mean_difference": 8.33, "mean_absolute_difference_as_percent_of_the_mean_size": 2.6, "mean_absolute_difference_in_changes_between_members_as_percent_of_their_mean_size": null}}}, {"quantity": "the lowest temperature at which the precursor by itself goes on depositing if its carbon can also become graphite with no barrier, in K", "methods_and_checks": ["Our own mean-field simulations of thermal ALD on one face of the film, every 25 °C from 50 to 650 °C, with rate constants from plane-wave DFT: rev-vdW-DF2's structures and vibrations, and each functional's single points. Doses are 10 Pa of the precursor for 2 s and 100 Pa of each co-reactant for 10 s. optB88-vdW is close kin to rev-vdW-DF2, and RPBE has no dispersion, which can give a molecule a false barrier to landing. The model has only the film's own surface and buries free carbon only where a quantity says so, so it can miss the decomposition that ends a real window. It assumes that by-products never return, so that an uphill cycle can run, that a dose of Si or B limits itself, and that just one layer of a compound film can react in a cycle, and mixes freely. It also assumes that H and a co-reactant's own species don't crowd the precursor's, though in DFT's layers they do. Many windows rest on that, so a note gives rev-vdW-DF2's value with shared crowding where it differs. Each cycle has its own list of steps, whose choice can change a carbon-bearing precursor's growth hundreds of times, and decide whether there is any. A full layer can jam, since a step's products need their whole size in it, which can give a false lack of growth. Growth can be very sensitive to those sizes: making one residue 7% smaller cut one cycle's a hundredfold, and giving fragments that differ only in H their own sizes, in place of one, moved some onsets by over 200 K, in several functionals alike. Growth counts as the film's where it's near its composition, the precursor doesn't go on depositing with its residues, and no one foreign solid stays favoured, with over one atom a nm² of its foreign elements on the face, through all the doses (in unlimited growth, the precursor's) of the last cycle, or of most of the last ones where they swing. One usually is after some dose, so a real film may be impure. Growth doesn't count as self-limited where a longer dose of the precursor, or of a co-reactant with Al or Zn, was found to raise the deposit steeply, to several layers. All four functionals put every checked deposition from a halide, a carbonyl or RuO4 too far uphill, by about half of its enthalpy's mean size, so a lack of growth, or etching, may be false even where they agree. This model missed our pass mark against published processes (70% of each outcome right, and temperatures within 50 K, better than guessing their median and 75% in order). So did an earlier version, whose cases guided its changes. It ran at its own doses, on flat faces, and is fitted to no case, but wasn't built blind to any. Growth counted, self-limited or not, at any temperature that the paper tried, unless one foreign solid stayed favoured. The figures are rev-vdW-DF2's. Its new cases are too few for a pass. Of 6 processes that grew the metal, it grew it in 3, but all of those are just old cases with one more dose. In 6 that grew an oxide or a nitride, it grew no metal, but nothing else either. For 7 precursors, its temperatures of decomposition were a mean 219 K from the published ones (42% of the absolute temperature; +162 K with its sign), or 120 K (23%; +40 K) if their carbon can become graphite, against 85 K for guessing their median. Many of the published ones are only upper bounds, and one is disputed. On the old cases, which are no test of the changes, it grew the metal in 19 of the 24 that did (RPBE in 4, and rev-vdW-DF2 in 2 if every adsorbate crowds every other), and wrongly in 3 of the 11 that didn't. It was off by 78 K (16%; +58 K) in 18 lowest reported temperatures of growth, against 47 K for guessing, and by 267 K (50%; +255 K) in 8 of decomposition, or 126 K (24%; +37 K) with graphite, against 86 K. Temperatures outside 50 to 650 °C count as those ends, and without graphite 9 of the 15 precursors didn't decompose below 650 °C. Most of the processes that grew the metal burn the ligands of Ru, Rh or Ir, and none confirms the model's growth from a chloride, or of a silicide or an aluminide. The model also missed our pass mark on published processes for Co, Cu, Ni, Pt, W and four nitrides, with no silicide or aluminide among them. They were listed beforehand, but the model was then changed after runs on closely related cycles, and a few weren't calculated. In rev-vdW-DF2 it grew the metal in 13 of 15 that did (7 if every adsorbate crowds every other, and 4 in RPBE), though two of those were only a Cu precursor's own decomposition. The count stayed at 13 until more of nitrogen's steps were added, which made it 14, but that came after these results had been seen, so the gain is no test. It grew the metal in just 2 of 12 more that had been set aside as poorer tests. It grew a conducting nitride in 2 of 10 that did, and only from 450 °C. Of 28 that gave an oxide, another nitride or nothing, it wrongly grew the conductor in 11 (4 with that crowding), and nothing in 14. With O₂ or O₃ as the only co-reactant, all 12 processes of Co, Cu, Ni and W really gave oxides, but it gave the metal in 7. It was off by a mean 122 K (23% of the absolute temperature; +89 K with its sign) in 11 lowest reported temperatures of growth, most of all on the nitrides, against 79 K for guessing their median. In 11 temperatures of decomposition, many only bounds and none on Cu or Ni, it was off by 264 K (51%; +264 K), or 135 K (26%; +84 K) with graphite, against 66 K. Those figures count as 650 °C the 2 that didn't grow below that, and the 7 that didn't decompose (1 with graphite)."], "members": [{"member": "Rh(100)", "note": "As the precursor lands, a ligand already lets go of much of its hold on the metal, so its binding includes that, and its first barriers aren't those of the whole molecule. Whether a search finds such a form is partly chance, and can make similar precursors' binding differ by over 2 eV. The precursor's carbon has no sink in the model's main runs, so any that stays shuts the face, and limits the growth by assumption. A lack of deposition by the precursor alone, or a window's upper end, is therefore no sign that it's stable. In the other limit, if its carbon can also become graphite with no barrier, which may be too easy, the precursor alone first goes on depositing at 275 °C in rev-vdW-DF2. Only bare C atoms and chains become graphite, so any other fragments can jam the face, and delay that by over 100 K. Near or below the simulated amounts of C*, DFT's layers rebuild the face or react, so their saturation is unsure, and a real face may go on reacting.", "rev-vdW-DF2": 548.0, "r²SCAN+rVV10": 623.0, "optB88-vdW": 473.0, "RPBE": 473.0}, {"member": "Rh(111)", "note": "As the precursor lands, a ligand already lets go of much of its hold on the metal, so its binding includes that, and its first barriers aren't those of the whole molecule. Whether a search finds such a form is partly chance, and can make similar precursors' binding differ by over 2 eV. The precursor's carbon has no sink in the model's main runs, so any that stays shuts the face, and limits the growth by assumption. A lack of deposition by the precursor alone, or a window's upper end, is therefore no sign that it's stable. In the other limit, if its carbon can also become graphite with no barrier, which may be too easy, the precursor alone first goes on depositing at 450 °C in rev-vdW-DF2. Only bare C atoms and chains become graphite, so any other fragments can jam the face, and delay that by over 100 K.", "rev-vdW-DF2": 723.0, "r²SCAN+rVV10": 773.0, "optB88-vdW": 723.0, "RPBE": 648.0}, {"member": "Rh(211)", "note": "With shared crowding, 473 K. In the model all sites are alike, and each fragment and top has the best place that was found, so on this face every site can act as the step's edge, and the terraces have no paths of their own. As the precursor lands, a ligand already lets go of much of its hold on the metal, so its binding includes that, and its first barriers aren't those of the whole molecule. Whether a search finds such a form is partly chance, and can make similar precursors' binding differ by over 2 eV. The precursor's carbon has no sink in the model's main runs, so any that stays shuts the face, and limits the growth by assumption. A lack of deposition by the precursor alone, or a window's upper end, is therefore no sign that it's stable. In the other limit, if its carbon can also become graphite with no barrier, which may be too easy, the precursor alone first goes on depositing at 325 °C in rev-vdW-DF2. Only bare C atoms and chains become graphite, so any other fragments can jam the face, and delay that by over 100 K.", "rev-vdW-DF2": 598.0, "r²SCAN+rVV10": 648.0, "optB88-vdW": 623.0, "RPBE": 523.0}], "agreement": {"margin": 25.0, "all methods but RPBE": {"on_each_member's_sign": {"agree": 3, "disagree": 0}, "on_each_pair's_order": {"agree": 2, "disagree": 0, "too_close_to_tell": 1}}, "all methods": {"on_each_member's_sign": {"agree": 3, "disagree": 0}, "on_each_pair's_order": {"agree": 2, "disagree": 0, "too_close_to_tell": 1}}, "r²SCAN+rVV10 against rev-vdW-DF2": {"on_each_member's_sign": {"agree": 3, "disagree": 0}, "on_each_pair's_order": {"agree": 2, "disagree": 0, "too_close_to_tell": 1}, "mean_difference": 58.3, "mean_absolute_difference_as_percent_of_the_mean_size": 9.4, "mean_absolute_difference_in_changes_between_members_as_percent_of_their_mean_size": 14.3}, "optB88-vdW against rev-vdW-DF2": {"on_each_member's_sign": {"agree": 3, "disagree": 0}, "on_each_pair's_order": {"agree": 3, "disagree": 0}, "mean_difference": -16.7, "mean_absolute_difference_as_percent_of_the_mean_size": 5.4, "mean_absolute_difference_in_changes_between_members_as_percent_of_their_mean_size": 57.1}, "RPBE against rev-vdW-DF2": {"on_each_member's_sign": {"agree": 3, "disagree": 0}, "on_each_pair's_order": {"agree": 3, "disagree": 0}, "mean_difference": -75.0, "mean_absolute_difference_as_percent_of_the_mean_size": 12.0, "mean_absolute_difference_in_changes_between_members_as_percent_of_their_mean_size": 0.0}}}, {"quantity": "the width of the film's window of self-limited growth up to 400 °C, in K (25 for each temperature in it)", "methods_and_checks": ["Our own mean-field simulations of thermal ALD on one face of the film, every 25 °C from 50 to 650 °C, with rate constants from plane-wave DFT: rev-vdW-DF2's structures and vibrations, and each functional's single points. Doses are 10 Pa of the precursor for 2 s and 100 Pa of each co-reactant for 10 s. optB88-vdW is close kin to rev-vdW-DF2, and RPBE has no dispersion, which can give a molecule a false barrier to landing. The model has only the film's own surface and buries free carbon only where a quantity says so, so it can miss the decomposition that ends a real window. It assumes that by-products never return, so that an uphill cycle can run, that a dose of Si or B limits itself, and that just one layer of a compound film can react in a cycle, and mixes freely. It also assumes that H and a co-reactant's own species don't crowd the precursor's, though in DFT's layers they do. Many windows rest on that, so a note gives rev-vdW-DF2's value with shared crowding where it differs. Each cycle has its own list of steps, whose choice can change a carbon-bearing precursor's growth hundreds of times, and decide whether there is any. A full layer can jam, since a step's products need their whole size in it, which can give a false lack of growth. Growth can be very sensitive to those sizes: making one residue 7% smaller cut one cycle's a hundredfold, and giving fragments that differ only in H their own sizes, in place of one, moved some onsets by over 200 K, in several functionals alike. Growth counts as the film's where it's near its composition, the precursor doesn't go on depositing with its residues, and no one foreign solid stays favoured, with over one atom a nm² of its foreign elements on the face, through all the doses (in unlimited growth, the precursor's) of the last cycle, or of most of the last ones where they swing. One usually is after some dose, so a real film may be impure. Growth doesn't count as self-limited where a longer dose of the precursor, or of a co-reactant with Al or Zn, was found to raise the deposit steeply, to several layers. All four functionals put every checked deposition from a halide, a carbonyl or RuO4 too far uphill, by about half of its enthalpy's mean size, so a lack of growth, or etching, may be false even where they agree. This model missed our pass mark against published processes (70% of each outcome right, and temperatures within 50 K, better than guessing their median and 75% in order). So did an earlier version, whose cases guided its changes. It ran at its own doses, on flat faces, and is fitted to no case, but wasn't built blind to any. Growth counted, self-limited or not, at any temperature that the paper tried, unless one foreign solid stayed favoured. The figures are rev-vdW-DF2's. Its new cases are too few for a pass. Of 6 processes that grew the metal, it grew it in 3, but all of those are just old cases with one more dose. In 6 that grew an oxide or a nitride, it grew no metal, but nothing else either. For 7 precursors, its temperatures of decomposition were a mean 219 K from the published ones (42% of the absolute temperature; +162 K with its sign), or 120 K (23%; +40 K) if their carbon can become graphite, against 85 K for guessing their median. Many of the published ones are only upper bounds, and one is disputed. On the old cases, which are no test of the changes, it grew the metal in 19 of the 24 that did (RPBE in 4, and rev-vdW-DF2 in 2 if every adsorbate crowds every other), and wrongly in 3 of the 11 that didn't. It was off by 78 K (16%; +58 K) in 18 lowest reported temperatures of growth, against 47 K for guessing, and by 267 K (50%; +255 K) in 8 of decomposition, or 126 K (24%; +37 K) with graphite, against 86 K. Temperatures outside 50 to 650 °C count as those ends, and without graphite 9 of the 15 precursors didn't decompose below 650 °C. Most of the processes that grew the metal burn the ligands of Ru, Rh or Ir, and none confirms the model's growth from a chloride, or of a silicide or an aluminide. The model also missed our pass mark on published processes for Co, Cu, Ni, Pt, W and four nitrides, with no silicide or aluminide among them. They were listed beforehand, but the model was then changed after runs on closely related cycles, and a few weren't calculated. In rev-vdW-DF2 it grew the metal in 13 of 15 that did (7 if every adsorbate crowds every other, and 4 in RPBE), though two of those were only a Cu precursor's own decomposition. The count stayed at 13 until more of nitrogen's steps were added, which made it 14, but that came after these results had been seen, so the gain is no test. It grew the metal in just 2 of 12 more that had been set aside as poorer tests. It grew a conducting nitride in 2 of 10 that did, and only from 450 °C. Of 28 that gave an oxide, another nitride or nothing, it wrongly grew the conductor in 11 (4 with that crowding), and nothing in 14. With O₂ or O₃ as the only co-reactant, all 12 processes of Co, Cu, Ni and W really gave oxides, but it gave the metal in 7. It was off by a mean 122 K (23% of the absolute temperature; +89 K with its sign) in 11 lowest reported temperatures of growth, most of all on the nitrides, against 79 K for guessing their median. In 11 temperatures of decomposition, many only bounds and none on Cu or Ni, it was off by 264 K (51%; +264 K), or 135 K (26%; +84 K) with graphite, against 66 K. Those figures count as 650 °C the 2 that didn't grow below that, and the 7 that didn't decompose (1 with graphite)."], "members": [{"member": "Rh(100)", "note": "As the precursor lands, a ligand already lets go of much of its hold on the metal, so its binding includes that, and its first barriers aren't those of the whole molecule. Whether a search finds such a form is partly chance, and can make similar precursors' binding differ by over 2 eV. The precursor's carbon has no sink in the model's main runs, so any that stays shuts the face, and limits the growth by assumption. A lack of deposition by the precursor alone, or a window's upper end, is therefore no sign that it's stable. In the other limit, if its carbon can also become graphite with no barrier, which may be too easy, the precursor alone first goes on depositing at 275 °C in rev-vdW-DF2. Only bare C atoms and chains become graphite, so any other fragments can jam the face, and delay that by over 100 K. Near or below the simulated amounts of C* and N*, DFT's layers rebuild the face or react, so their saturation is unsure, and a real face may go on reacting.", "rev-vdW-DF2": 0.0, "r²SCAN+rVV10": 0.0, "optB88-vdW": 0.0, "RPBE": 0.0}, {"member": "Rh(111)", "note": "With shared crowding, 0 K. At 400 °C rev-vdW-DF2 favours solid C after Rh(CH2CHCHCH2)Cp, by 1.01 eV an atom. The model keeps such atoms on top, for another dose to remove, so a real film may be less pure, or that solid. As the precursor lands, a ligand already lets go of much of its hold on the metal, so its binding includes that, and its first barriers aren't those of the whole molecule. Whether a search finds such a form is partly chance, and can make similar precursors' binding differ by over 2 eV. The precursor's carbon has no sink in the model's main runs, so any that stays shuts the face, and limits the growth by assumption. A lack of deposition by the precursor alone, or a window's upper end, is therefore no sign that it's stable. In the other limit, if its carbon can also become graphite with no barrier, which may be too easy, the precursor alone first goes on depositing at 450 °C in rev-vdW-DF2. Only bare C atoms and chains become graphite, so any other fragments can jam the face, and delay that by over 100 K.", "rev-vdW-DF2": 25.0, "r²SCAN+rVV10": 0.0, "optB88-vdW": 25.0, "RPBE": 0.0}, {"member": "Rh(211)", "note": "With shared crowding, 0 K. The precursor's own deposition leaves 0 K of rev-vdW-DF2's window if its carbon can also become graphite with no barrier. At 375 °C rev-vdW-DF2 favours solid C after Rh(CH2CHCHCH2)Cp, by 1.08 eV an atom. The model keeps such atoms on top, for another dose to remove, so a real film may be less pure, or that solid. In the model all sites are alike, and each fragment and top has the best place that was found, so on this face every site can act as the step's edge, and the terraces have no paths of their own. As the precursor lands, a ligand already lets go of much of its hold on the metal, so its binding includes that, and its first barriers aren't those of the whole molecule. Whether a search finds such a form is partly chance, and can make similar precursors' binding differ by over 2 eV. The precursor's carbon has no sink in the model's main runs, so any that stays shuts the face, and limits the growth by assumption. A lack of deposition by the precursor alone, or a window's upper end, is therefore no sign that it's stable. In the other limit, if its carbon can also become graphite with no barrier, which may be too easy, the precursor alone first goes on depositing at 325 °C in rev-vdW-DF2. Only bare C atoms and chains become graphite, so any other fragments can jam the face, and delay that by over 100 K. At 350 °C in optB88-vdW; 325 °C in RPBE the cycles don't settle, but swing, and their mean is given. Such swings need the model's uniform layer, and may not be real.", "rev-vdW-DF2": 75.0, "r²SCAN+rVV10": 25.0, "optB88-vdW": 50.0, "RPBE": 100.0}], "agreement": {"margin": 25.0, "all methods but RPBE": {"on_each_member's_sign": {"agree": 0, "disagree": 0, "too_close_to_tell": 3}, "on_each_pair's_order": {"agree": 0, "disagree": 0, "too_close_to_tell": 3}}, "all methods": {"on_each_member's_sign": {"agree": 0, "disagree": 0, "too_close_to_tell": 3}, "on_each_pair's_order": {"agree": 0, "disagree": 0, "too_close_to_tell": 3}}, "r²SCAN+rVV10 against rev-vdW-DF2": {"on_each_member's_sign": {"agree": 0, "disagree": 0, "too_close_to_tell": 3}, "on_each_pair's_order": {"agree": 0, "disagree": 0, "too_close_to_tell": 3}, "mean_difference": -25.0, "mean_absolute_difference_as_percent_of_the_mean_size": 75.0, "mean_absolute_difference_in_changes_between_members_as_percent_of_their_mean_size": 66.7}, "optB88-vdW against rev-vdW-DF2": {"on_each_member's_sign": {"agree": 1, "disagree": 0, "too_close_to_tell": 2}, "on_each_pair's_order": {"agree": 1, "disagree": 0, "too_close_to_tell": 2}, "mean_difference": -8.33, "mean_absolute_difference_as_percent_of_the_mean_size": 25.0, "mean_absolute_difference_in_changes_between_members_as_percent_of_their_mean_size": 33.3}, "RPBE against rev-vdW-DF2": {"on_each_member's_sign": {"agree": 1, "disagree": 0, "too_close_to_tell": 2}, "on_each_pair's_order": {"agree": 2, "disagree": 0, "too_close_to_tell": 1}, "mean_difference": 0.0, "mean_absolute_difference_as_percent_of_the_mean_size": 50.0, "mean_absolute_difference_in_changes_between_members_as_percent_of_their_mean_size": 66.7}}}]}